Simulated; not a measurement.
{"material": "Fm-3m PbF₂(111) on P6₃/mmc MoS₂(0001)", "family": "junctions of semiconductors and insulators", "design": {"substrate": "MoS2", "film": "PbF2", "fit": 1}, "method": "One abrupt interface between two stoichiometric slabs in vacuum, at 0 K, with the film strained to the substrate. Indices are on the axes of each space group's standard setting. Each crystal was relaxed beforehand in r²SCAN+rVV10 in VASP. The learned potential PET-MAD ranked its faces and endings, and with D3 chose the arrangement, and but for magnetic metals and some other magnets set the film's thinning and inner displacements and each slab's far face, which DFT holds as they are. r²SCAN+rVV10 in our DFT code (PAW, 480 eV, dipole correction) relaxed up to 6 Å on each side of the interface, and the same atoms of each slab alone, for up to three pairs of endings. The values are those of the pair with the highest work of separation less the cost of its two cuts, which is the potential's less what the bare slabs gain in DFT. Band edges are those of the unstrained bulk crystals in HSE06, plus any spin–orbit shift, lined up by the atoms' potentials in each slab's middle, and followed to the interface along any field there. The spin–orbit shifts of PbF₂ are HSE06's own, on that build. They're how far the whole zone's edges move, against the mean potential, when the coupling is turned on. The spin–orbit shifts of MoS₂ are from r²SCAN in VASP.", "check_against_measurements": {"summary": "The valence offsets were compared with published measurements on 103 pairs, whatever face was measured, and the conduction offsets on 40, many of them derived from measured gaps. They were 0.91 and 0.93 eV off (root mean square). Half of the valence offsets were within 0.38 eV, but 19 missed by over 1 eV, and the worst by 3.9 eV. Sorted afterwards, those with a face that is said to be made neutral by a partly filled plane, or with a warning of a field, did no better than predicting no change, and those with a gap of over 6 eV were about 1.2 eV off. The work and the dipole are unchecked. About a fifth of the library was added after this comparison: most of its magnets, ordered alloys and semimetals, every crystal of over 24 atoms, and those with Pr, Nd or a noble gas.", "properties": {"valence offset": {"bar": "missed, with a mean error in a change of 0.92 eV, against a bar of 0.35 and 1.76 for predicting no change", "least_change_taken_as_resolved": "0.95 eV"}, "conduction offset": {"bar": "missed, with a mean error in a change of 0.70 eV, against a bar of 0.35 and 1.42 for predicting no change", "least_change_taken_as_resolved": "0.95 eV"}}}, "known_limit": "Our DFT code often warns that a k-mesh, which is shifted off Γ, lacks the crystal's symmetry. For 107 bulk crystals with that warning, the HSE06 gaps were within 0.1 eV of VASP's. Its effect on the slabs is untested.", "warnings": ["Nothing tests how far the two crystals would react in time, or whether this interface could be grown. Other faces, endings or oxygen contents can give very different values."], "caution": "Some of these results are doubtful; see the notes after them.", "substrate": {"formula": "MoS2", "space_group": "P6_3/mmc", "lattice_lengths_A": [3.175, 3.175, 12.402], "face": "(0001)", "cells_in_the_ending": 1, "outer_planes_before_relaxing": "S, Mo at 1.6 Å", "on_the_relaxed_bare_face": "each element's outermost atom lies at a depth of 0.0 Å for S and 1.6 Å for Mo", "hse06_gap_eV": 1.45, "r2scan_rvv10_gap_without_spin_orbit_coupling_eV": 1.01, "spin_orbit_coupling_included": true, "bare_ionisation_energy_eV": 5.73, "bare_electron_affinity_eV": 4.29}, "film": {"formula": "PbF2", "space_group": "Fm-3m", "lattice_lengths_A": [5.894, 5.894, 5.894], "face": "(111)", "cells_in_the_ending": 1, "outer_planes_before_relaxing": "F, Pb at 0.9 Å, F at 1.7 Å", "on_the_relaxed_bare_face": "each element's outermost atom lies at a depth of 0.0 Å for F and 0.6 Å for Pb", "note": "The lattice lengths are the unstrained crystal's, and the bare levels the strained film's.", "hse06_gap_eV": 5.32, "r2scan_rvv10_gap_without_spin_orbit_coupling_eV": 4.88, "spin_orbit_coupling_included": true, "bare_ionisation_energy_eV": 7.48, "bare_electron_affinity_eV": 2.16}, "fit": "4 cells of PbF₂(111) on 7 of MoS₂(0001), with [1-10] along [5-4-10], in 61.1 Å² and 156 atoms; the film is strained by +0.8% and +0.8% in the plane and −0.8% along its normal", "values": {"valence_offset_eV": -1.56, "conduction_offset_eV": 2.32, "work_of_separation_J_per_m2": 0.3, "shortest_distance_across_A": 3.04, "interface_dipole_eV": 0.19, "alignment": "straddling (type I), with the lower conduction edge in MoS₂ and the higher valence edge in MoS₂"}, "standard_errors": {}, "definitions": {"valence_offset_eV": "The film's valence edge less the substrate's.", "conduction_offset_eV": "The film's conduction edge less the substrate's.", "work_of_separation_J_per_m2": "The energy to part the interface into two relaxed slabs, with the film still strained.", "shortest_distance_across_A": "The shortest distance between an atom of the substrate and one of the film.", "interface_dipole_eV": "How far joining raises the film's levels against the substrate's, from where a common vacuum level puts them."}, "search": ["the learned potential PET-MAD, with D3's dispersion, relaxed 32 placings, and has a work of separation of 0.32 J/m² for this one", "MoS₂ ends, before relaxing and in one cell of its face, in S, Mo at 1.6 Å", "PbF₂ ends, before relaxing and in one cell of its face, in F, Pb at 0.9 Å, F at 1.7 Å"], "other_endings": [], "bonding": "shortest distance across 3.04 Å (F–S, the film's atom first); contacts within 1.17 times their covalent radii and 0.7 Å of both atoms' shortest: none", "structure": {"cell_A": [[-1.587, 8.248, 0.0], [-6.35, -5.499, 0.0], [0.0, 0.0, 56.0]], "symbols": "S Mo S S Mo S S Mo S S Mo S S Mo S S Mo S S Mo S S Mo S S Mo S S Mo S S Mo S S Mo S S Mo S S Mo S S Mo S S Mo S S Mo S S Mo S S Mo S S Mo S S Mo S S Mo S S Mo S S Mo S S Mo S S Mo S S Mo S S Mo S F Pb F F Pb F F Pb F F Pb F F Pb F F Pb F F Pb F F Pb F F Pb F F Pb F F Pb F F Pb F F Pb F F Pb F F Pb F F Pb F F Pb F F Pb F F Pb F F Pb F F Pb F F Pb F F Pb F F Pb F", "substrate_atoms": 84, "positions_from_the_learned_potential_A": [[-3.18, -1.83, 6.71], [-4.76, -0.92, 8.27], [-3.18, -1.83, 9.83], [-4.76, -0.92, 12.88], [-3.17, -1.83, 14.43], [-4.76, -0.92, 15.99], [-3.17, -1.83, 19.08], [-4.76, -0.92, 20.63], [-3.17, -1.83, 22.19], [-4.76, -0.93, 25.21], [-3.17, -1.84, 26.77], [-4.75, -0.92, 28.32], [-4.76, 0.92, 6.71], [-6.35, 1.83, 8.27], [-4.76, 0.92, 9.83], [-6.35, 1.83, 12.88], [-4.76, 0.92, 14.43], [-6.35, 1.83, 15.99], [-4.76, 0.92, 19.08], [-6.35, 1.83, 20.63], [-4.76, 0.92, 22.19], [-6.34, 1.83, 25.21], [-4.75, 0.91, 26.76], [-6.34, 1.82, 28.31], [-1.59, 0.92, 6.71], [-3.18, 1.83, 8.27], [-1.59, 0.92, 9.83], [-3.17, 1.83, 12.88], [-1.59, 0.92, 14.43], [-3.17, 1.83, 15.99], [-1.59, 0.92, 19.08], [-3.17, 1.83, 20.63], [-1.59, 0.92, 22.19], [-3.17, 1.83, 25.2], [-1.59, 0.91, 26.76], [-3.17, 1.83, 28.31], [-3.18, 3.67, 6.71], [-4.76, 4.58, 8.27], [-3.18, 3.67, 9.83], [-4.76, 4.58, 12.88], [-3.17, 3.67, 14.43], [-4.76, 4.58, 15.99], [-3.17, 3.67, 19.08], [-4.76, 4.58, 20.63], [-3.17, 3.67, 22.19], [-4.76, 4.57, 25.21], [-3.17, 3.66, 26.76], [-4.76, 4.57, 28.32], [-6.35, 3.67, 6.71], [-6.35, -3.67, 8.27], [-6.35, 3.67, 9.83], [-6.35, -3.67, 12.88], [-6.35, 3.67, 14.43], [-6.35, -3.67, 15.99], [-6.35, 3.67, 19.08], [-6.35, -3.67, 20.63], [-6.35, 3.67, 22.19], [-6.35, -3.67, 25.21], [-6.35, 3.66, 26.77], [-6.35, -3.67, 28.33], [-6.35, -1.83, 6.71], [-1.59, 4.58, 8.27], [-6.35, -1.83, 9.83], [-1.59, 4.58, 12.88], [-6.35, -1.83, 14.43], [-1.59, 4.58, 15.99], [-6.35, -1.83, 19.08], [-1.59, 4.58, 20.63], [-6.35, -1.83, 22.19], [-1.59, 4.58, 25.21], [-6.35, -1.84, 26.77], [-1.59, 4.58, 28.32], [-1.59, 6.42, 6.71], [-1.59, -0.92, 8.27], [-1.59, 6.42, 9.83], [-1.59, -0.92, 12.88], [-1.59, 6.42, 14.43], [-1.59, -0.92, 15.99], [-1.59, 6.42, 19.08], [-1.59, -0.92, 20.63], [-1.59, 6.42, 22.19], [-1.59, -0.92, 25.21], [-1.59, 6.41, 26.76], [-1.58, -0.92, 28.32], [-2.4, 3.73, 49.29], [-6.37, -1.32, 48.66], [-1.6, 6.02, 47.75], [-6.37, -1.32, 46.22], [-1.61, 6.01, 45.3], [-2.4, 3.72, 44.45], [-1.6, 6.01, 42.74], [-2.4, 3.72, 41.91], [-6.37, -1.32, 41.08], [-2.4, 3.72, 39.37], [-6.36, -1.32, 38.53], [-1.6, 6.01, 37.7], [-6.37, -1.32, 35.99], [-1.61, 6.02, 35.14], [-2.4, 3.72, 34.23], [-1.59, 6.0, 32.7], [-2.4, 3.73, 31.78], [-6.38, -1.31, 31.15], [-1.6, -0.39, 49.29], [-7.16, 2.81, 48.66], [-0.81, 1.9, 47.75], [-7.16, 2.81, 46.22], [-0.81, 1.89, 45.3], [-1.6, -0.4, 44.45], [-0.81, 1.89, 42.74], [-1.6, -0.4, 41.91], [-7.16, 2.81, 41.08], [-1.6, -0.4, 39.37], [-7.16, 2.8, 38.53], [-0.81, 1.89, 37.7], [-7.16, 2.81, 35.99], [-0.81, 1.9, 35.13], [-1.61, -0.4, 34.25], [-0.77, 1.92, 32.7], [-1.6, -0.4, 31.79], [-7.17, 2.81, 31.2], [-5.57, 0.98, 49.29], [-3.19, 1.43, 48.66], [-4.78, 3.27, 47.75], [-3.19, 1.43, 46.22], [-4.78, 3.26, 45.3], [-5.57, 0.97, 44.45], [-4.78, 3.26, 42.74], [-5.57, 0.97, 41.91], [-3.19, 1.43, 41.08], [-5.57, 0.97, 39.37], [-3.19, 1.43, 38.53], [-4.78, 3.26, 37.7], [-3.19, 1.43, 35.99], [-4.79, 3.27, 35.12], [-5.58, 0.98, 34.23], [-4.8, 3.29, 32.69], [-5.58, 0.96, 31.78], [-3.19, 1.41, 31.34], [-4.78, -3.14, 49.29], [-3.99, 5.56, 48.66], [-3.99, -0.85, 47.75], [-3.98, 5.56, 46.22], [-3.99, -0.86, 45.3], [-4.78, -3.15, 44.45], [-3.99, -0.86, 42.74], [-4.78, -3.15, 41.91], [-3.99, 5.56, 41.08], [-4.78, -3.15, 39.37], [-3.98, 5.55, 38.53], [-3.99, -0.86, 37.7], [-3.99, 5.56, 35.99], [-3.99, -0.86, 35.13], [-4.78, -3.15, 34.24], [-4.02, -0.89, 32.7], [-4.79, -3.14, 31.77], [-3.95, 5.59, 31.18]], "relaxed_positions_A": [[-3.18, -1.83, 6.71], [-4.76, -0.92, 8.27], [-3.18, -1.83, 9.83], [-4.76, -0.92, 12.88], [-3.17, -1.83, 14.43], [-4.76, -0.92, 15.99], [-3.17, -1.83, 19.08], [-4.76, -0.92, 20.63], [-3.17, -1.83, 22.19], [-4.76, -0.94, 25.26], [-3.17, -1.85, 26.82], [-4.75, -0.93, 28.38], [-4.76, 0.92, 6.71], [-6.35, 1.83, 8.27], [-4.76, 0.92, 9.83], [-6.35, 1.83, 12.88], [-4.76, 0.92, 14.43], [-6.35, 1.83, 15.99], [-4.76, 0.92, 19.08], [-6.35, 1.83, 20.63], [-4.76, 0.92, 22.19], [-6.35, 1.82, 25.26], [-4.75, 0.9, 26.81], [-6.33, 1.81, 28.37], [-1.59, 0.92, 6.71], [-3.18, 1.83, 8.27], [-1.59, 0.92, 9.83], [-3.17, 1.83, 12.88], [-1.59, 0.92, 14.43], [-3.17, 1.83, 15.99], [-1.59, 0.92, 19.08], [-3.17, 1.83, 20.63], [-1.59, 0.92, 22.19], [-3.17, 1.82, 25.25], [-1.58, 0.91, 26.81], [-3.17, 1.83, 28.36], [-3.18, 3.67, 6.71], [-4.76, 4.58, 8.27], [-3.18, 3.67, 9.83], [-4.76, 4.58, 12.88], [-3.17, 3.67, 14.43], [-4.76, 4.58, 15.99], [-3.17, 3.67, 19.08], [-4.76, 4.58, 20.63], [-3.17, 3.67, 22.19], [-4.76, 4.57, 25.26], [-3.17, 3.65, 26.81], [-4.76, 4.56, 28.37], [-6.35, 3.67, 6.71], [-6.35, -3.67, 8.27], [-6.35, 3.67, 9.83], [-6.35, -3.67, 12.88], [-6.35, 3.67, 14.43], [-6.35, -3.67, 15.99], [-6.35, 3.67, 19.08], [-6.35, -3.67, 20.63], [-6.35, 3.67, 22.19], [-6.34, -3.68, 25.26], [-6.34, 3.65, 26.82], [-6.34, -3.68, 28.38], [-6.35, -1.83, 6.71], [-1.59, 4.58, 8.27], [-6.35, -1.83, 9.83], [-1.59, 4.58, 12.88], [-6.35, -1.83, 14.43], [-1.59, 4.58, 15.99], [-6.35, -1.83, 19.08], [-1.59, 4.58, 20.63], [-6.35, -1.83, 22.19], [-1.58, 4.57, 25.26], [-6.34, -1.85, 26.82], [-1.59, 4.57, 28.37], [-1.59, 6.42, 6.71], [-1.59, -0.92, 8.27], [-1.59, 6.42, 9.83], [-1.59, -0.92, 12.88], [-1.59, 6.42, 14.43], [-1.59, -0.92, 15.99], [-1.59, 6.42, 19.08], [-1.59, -0.92, 20.63], [-1.59, 6.42, 22.19], [-1.58, -0.93, 25.26], [-1.58, 6.4, 26.82], [-1.58, -0.93, 28.37], [-2.4, 3.74, 49.25], [-6.37, -1.32, 48.62], [-1.61, 6.02, 47.71], [-6.37, -1.31, 46.18], [-1.61, 6.02, 45.26], [-2.4, 3.73, 44.41], [-1.6, 6.02, 42.7], [-2.4, 3.72, 41.87], [-6.37, -1.32, 41.04], [-2.4, 3.72, 39.33], [-6.36, -1.32, 38.49], [-1.6, 6.02, 37.66], [-6.37, -1.32, 35.95], [-1.61, 6.02, 35.12], [-2.41, 3.73, 34.2], [-1.6, 5.99, 32.69], [-2.39, 3.73, 31.79], [-6.38, -1.32, 31.17], [-1.6, -0.39, 49.25], [-7.16, 2.81, 48.62], [-0.81, 1.9, 47.71], [-7.16, 2.81, 46.18], [-0.81, 1.89, 45.26], [-1.6, -0.4, 44.41], [-0.81, 1.89, 42.7], [-1.6, -0.4, 41.87], [-7.16, 2.81, 41.04], [-1.6, -0.4, 39.33], [-7.16, 2.81, 38.49], [-0.81, 1.89, 37.66], [-7.16, 2.81, 35.95], [-0.81, 1.89, 35.11], [-1.61, -0.41, 34.23], [-0.77, 1.92, 32.68], [-1.59, -0.41, 31.81], [-7.18, 2.81, 31.2], [-5.57, 0.99, 49.25], [-3.19, 1.43, 48.62], [-4.78, 3.27, 47.71], [-3.19, 1.44, 46.18], [-4.78, 3.27, 45.26], [-5.57, 0.98, 44.41], [-4.78, 3.27, 42.7], [-5.57, 0.97, 41.87], [-3.19, 1.43, 41.04], [-5.57, 0.98, 39.33], [-3.19, 1.43, 38.49], [-4.78, 3.27, 37.66], [-3.19, 1.43, 35.95], [-4.79, 3.27, 35.1], [-5.58, 0.97, 34.21], [-4.8, 3.29, 32.67], [-5.58, 0.96, 31.8], [-3.19, 1.41, 31.37], [-4.78, -3.14, 49.25], [-3.99, 5.56, 48.62], [-3.99, -0.85, 47.71], [-3.98, 5.56, 46.18], [-3.99, -0.86, 45.26], [-4.78, -3.15, 44.41], [-3.99, -0.86, 42.7], [-4.78, -3.15, 41.87], [-3.99, 5.56, 41.04], [-4.78, -3.15, 39.33], [-3.98, 5.56, 38.49], [-3.99, -0.86, 37.66], [-3.99, 5.56, 35.95], [-3.99, -0.86, 35.11], [-4.78, -3.15, 34.21], [-4.02, -0.9, 32.68], [-4.79, -3.15, 31.77], [-3.95, 5.58, 31.2]], "largest_force_eV_per_A": 0.076}, "notes_on_the_results": {"warnings": ["The comparison with measurements had no search of the whole zone, and took every spin–orbit shift from r²SCAN, so it doesn't test how the edges of PbF₂ are found here."]}, "run_times": ["structure search with the learned potential PET-MAD and D3 (156 atoms): 484 s on 16 vCPUs (Intel Xeon).", "r²SCAN+rVV10 potentials and edges of a bulk crystal in our DFT code, 2 runs (3 to 6 atoms): 5 s each on 16 vCPUs (AMD EPYC, Intel Xeon).", "HSE06 band edges of a bulk crystal in our DFT code, 2 runs (3 to 6 atoms): 6 s each on 16 vCPUs (AMD EPYC).", "r²SCAN+rVV10 relaxation of a slab in our DFT code, 3 runs (72 to 156 atoms): 37 to 257 s each on 16 vCPUs (AMD EPYC).", "r²SCAN+rVV10 single point of a slab in our DFT code, 3 runs (72 to 156 atoms): 47 to 281 s each on 16 vCPUs (AMD EPYC, Intel Xeon).", "HSE06 band edges of MoS₂, at listed points and over the zone, in our DFT code (6 atoms): 10 s on 16 vCPUs (AMD EPYC).", "HSE06 band edges of PbF₂, at listed points and over the zone, in our DFT code (3 atoms): 8 s on 16 vCPUs (AMD EPYC).", "HSE06 band edges of PbF₂ over the zone, without and with spin–orbit coupling, each started from r²SCAN, in our DFT code (3 atoms): 28 s on 16 vCPUs (Intel Xeon)."]}